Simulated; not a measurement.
{"property": "binding of a point defect to a dislocation", "host": "Nb", "host_structure": "bcc", "dislocation": "1/2⟨111⟩ edge dislocation", "burgers_vector": "1/2⟨111⟩, 2.83 Å long", "line": "⟨112⟩", "glide_plane": "{110}", "defect": "W in place of Nb", "series": ["Substitutes for Nb, and its vacancy, at the 1/2⟨111⟩ edge dislocation in Nb, by defect", "W in place of Nb at the dislocations of Nb, by dislocation", "Substitutional W at the 1/2⟨111⟩ edge dislocation in bcc elements, by host"], "definition": "The defect's energy in the perfect crystal less that at its best place found at the core, each over the same cell without it, so that a positive value means attraction. The defect is defined by the atoms added and removed, and may take any shape.", "cell": "A periodic cell of 414 atoms, 8.0 Å long along the line, has two straight dislocations of opposite sign. Each lies 20 Å from the nearest other, and the cell was strained to cancel its mean normal stresses across the line, which leaves shear stresses of up to 0.2 GPa. One dislocation takes the defect.", "method": "Plane-wave PAW DFT in our DFT code, at 0 K, with no vibrations or spin–orbit coupling. Every run has a cutoff of 330 eV (the middle of its fade, and below the program's default for many elements) and Gaussian smearing of 0.25 eV. PBEsol relaxed the structures, at its own lattice. The values in r²SCAN and RPBE are single points on those, scaled to each one's own volume. Each supercell's energy follows our DFT code's search for lower electronic states, magnetic ones included. The reference is a perfect supercell of 216 atoms with the same length along the line. Forces are under 0.02 eV/Å, with the atoms over 11 Å across the line from the defect held, on a 1×1×2 k-mesh that is shifted by a quarter step. Half-shifted meshes of 2×2×8 and 3×3×8 in the two cells, run from the same moments with no new search, change PBEsol's binding by +0.00 eV, which is added to each method's value. They also decide between places within 0.08 eV.", "search": "At the core the learned potential PET-MAD made 47 relaxations, from unlike sites and from random leaps. DFT relaxed 6 structures: the lowest of those and some sites picked for their strain or bonding. The perfect crystal was searched likewise, with 1 in DFT.", "known_errors": "This kind of calculation narrowly missed its check against measurements. r²SCAN gave 9 of 13 bindings within a factor of 1.5 (median error 18%), while H in Al, N in Fe, O in Ta and Ag in Al were 36 to 70% too weak. Differences between like cases had 13 of 16 signs right, but a median error of 53%, where 50% was allowed. That covers only the hosts Al, Fe, Ni, Cu, Ag, Ta and W. In a test with embedded-atom potentials, this cell bound a vacancy 8% more strongly in W and 2% more strongly in Fe than a cell over twice as wide. In 5 DFT repeats, a line at least half as long again changed the binding by 0.015 eV (3%) on average. In 11 random cases, a search twice as wide and from another seed changed none by over 0.03 eV (3%). On nine bindings in Al, Cu, Mo and W, eight of them in smaller cells, r²SCAN in VASP differed by 0.012 eV (2%) on average, and by at most 0.035 eV (9%). On 27 in Al, Nb and Ta it differed by 0.029 eV (4%) on average, and most for Fe, whose moments differed too: by 0.12 eV (14%) in Ta, and by 0.23 eV in Nb, where our DFT code found no binding. In 58 tests of r²SCAN, PBEsol and RPBE on small cells, these settings gave forces within 0.5% of those at 600 eV with the default cores.", "doubts": ["Some of these results are doubtful; see the notes after them."], "binding_energy_eV": {"PBEsol": -0.07, "r²SCAN": -0.07, "RPBE": -0.06}, "agreement": "All find repulsion. They span 0.01 eV, or 15% of their mean size.", "by_place": {"about": "PBEsol's binding at each unlike place that it relaxed, on the relaxations' mesh, plus the finer meshes' change of the best place's binding. So the other rows can be 0.1 eV off.", "columns": ["x from the core's middle (Å)", "y", "the clean site's volume (% over the crystal's)", "nearest atoms", "binding (eV)"], "rows": [[5.9, -0.3, -0.4, "13 Nb at 2.65–3.29 Å", -0.07], [13.4, 0.0, 0.1, "14 Nb at 2.79–3.28 Å", -0.01, "between the dislocations"], [-1.8, -0.7, -3.3, "10 Nb at 2.54–3.16 Å", -0.07], [-1.0, -0.7, -3.5, "10 Nb at 2.53–3.14 Å", -0.08], [-4.7, 4.2, 1.4, "14 Nb at 2.70–3.35 Å", -0.09], [0.5, 1.8, 12.2, "13 Nb at 2.70–3.36 Å", -0.48]]}, "structures_in_PBEsol": {"about": "Of the main states. Atoms are given in Å from the guest, with z along the line, and at the core y normal to {110}. The crystal's nearest neighbours are 2.83 Å apart. A Löwdin charge depends on its basis, and suits only a comparison of the two places.", "clean_core": {"atoms_unlike_the_crystal's_by_common_neighbour_analysis_in_8.02_ang_of_line": {"other": 13}}, "at_the_core": {"ang_from_the_core's_middle": 5.9, "side": "the extra half-plane's (compressed)", "clean_site's_Voronoi_volume_percent_over_the_crystal's": -0.4, "nearest_atoms": "13 Nb at 2.65–3.29 Å", "ang_off_its_site": 0.01, "host_atoms_that_moved_over_0.3_bonds": 0, "Lowdin_charge_e": 0.12, "moment_added_to_the_cell_muB": 0.0, "atoms": ["W 0.00 0.00 0.00", "Nb -2.64 -0.21 0.05", "Nb 2.73 0.14 -0.03", "Nb 0.65 2.34 -1.31", "Nb -0.89 -0.05 -2.64", "Nb 0.90 0.06 2.64", "Nb -0.68 -2.45 1.29", "Nb 1.09 -2.32 -1.37", "Nb -1.30 2.26 1.34", "Nb 1.63 2.40 1.34", "Nb -1.78 -0.12 2.69", "Nb 1.83 0.10 -2.69", "Nb -1.57 -2.55 -1.37", "Nb 1.98 -2.29 1.29", "Nb -2.33 2.21 -1.31"]}, "in_the_perfect_crystal": {"nearest_atoms": "14 Nb at 2.80–3.27 Å", "ang_off_its_site": 0.0, "host_atoms_that_moved_over_0.3_bonds": 0, "Lowdin_charge_e": 0.12, "moment_added_to_the_cell_muB": 0.0, "atoms": ["W 0.00 0.00 0.00", "Nb -2.80 0.00 0.00", "Nb 0.93 -2.28 -1.32", "Nb -0.93 2.28 1.32", "Nb -0.93 -2.28 1.32", "Nb 0.93 2.28 -1.32", "Nb 2.80 0.00 0.00", "Nb 0.93 0.00 2.65", "Nb -0.93 0.00 -2.65", "Nb -1.88 0.00 2.67", "Nb -1.88 -2.31 -1.34", "Nb -1.88 2.31 -1.34", "Nb 1.89 0.00 -2.67", "Nb 1.89 2.31 1.34", "Nb 1.88 -2.31 1.34"]}}, "notes_on_the_results": {"doubts": ["The defect is hardly bound or is repelled, so the value is only that of the best place tried, 6 Å from the core's middle, and would tend to zero farther out."]}, "run_times": ["PBEsol relaxation of the host alone in the dipole's cell, with a search for lower electronic states, in our DFT code (414 atoms): 116 s on one H200.", "a search of a defect's sites and shapes, with the learned potential PET-MAD, 2 runs (216 to 414 atoms): 88 to 117 s each on 16 vCPUs (Intel Xeon).", "PBEsol relaxation of the defect in the dipole's cell, with a search for lower electronic states, in our DFT code, 6 runs (414 atoms): 82 to 84 s each on one H100.", "PBEsol single point of the host alone in the dipole's cell, on a finer mesh, in our DFT code (414 atoms): 38 s on one H200.", "PBEsol single point of the defect in the dipole's cell, on a finer mesh, in our DFT code, 3 runs (414 atoms): 33 to 36 s each on one H100.", "r²SCAN single point of the defect in the dipole's cell, with a search for lower electronic states, in our DFT code (414 atoms): 125 s on one H100.", "r²SCAN single point of the host alone in the dipole's cell, with a search for lower electronic states, in our DFT code (414 atoms): 129 s on one H200.", "RPBE single point of the defect in the dipole's cell, with a search for lower electronic states, in our DFT code (414 atoms): 71 s on one H100.", "RPBE single point of the host alone in the dipole's cell, with a search for lower electronic states, in our DFT code (414 atoms): 71 s on one H200.", "PBEsol relaxation of the host alone in the perfect supercell, with a search for lower electronic states, in our DFT code (216 atoms): 700 s on 16 vCPUs (AMD EPYC).", "PBEsol relaxation of the defect in the perfect supercell, with a search for lower electronic states, in our DFT code (216 atoms): 28 s on one H100.", "PBEsol single point of the host alone in the perfect supercell, on a finer mesh, in our DFT code (216 atoms): 21 s on one H100.", "PBEsol single point of the defect in the perfect supercell, on a finer mesh, in our DFT code (216 atoms): 21 s on one H100.", "r²SCAN single point of the defect in the perfect supercell, with a search for lower electronic states, in our DFT code (216 atoms): 42 s on one H100.", "r²SCAN single point of the host alone in the perfect supercell, with a search for lower electronic states, in our DFT code (216 atoms): 1,502 s on 16 vCPUs (AMD EPYC).", "RPBE single point of the defect in the perfect supercell, with a search for lower electronic states, in our DFT code (216 atoms): 25 s on one H100.", "RPBE single point of the host alone in the perfect supercell, with a search for lower electronic states, in our DFT code (216 atoms): 779 s on 16 vCPUs (AMD EPYC)."]}